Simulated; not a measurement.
{"formula": "Mg3Ag7Ga2", "space_group": "I4/mmm", "property": "orbital make-up of the electronic states", "method": {"name": "r²SCAN, with Löwdin's projections of the states", "program": "our DFT code", "known_error": "In our tests on 61 crystals, our DFT code and VASP agreed within 0.05 eV on a centre and 1 point on a share nine times in ten, but another choice of orbitals often changes a share by 10 to 60% of itself, and typically moves a centre by 0.1 eV, or by 0.3 for an early metal's d and 0.7 for a metal's p."}, "notes": ["Our DFT code projects the states on free atoms' orbitals, made orthogonal by Löwdin's method, and our own script averages over energy, so counts and shares are approximate.", "A shell's centre is the mean energy of the middle 80% of its filled states, over all its element's atoms, and its marks are the means around their 10% and 90% points. Its count includes its share of the bonds, so a formally empty shell has one too.", "Energies are from the Fermi level, and states are counted down to −12 eV, or −17 for Ga 4s and Ga 4p. A shell may have gaps between its marks, so its centre is a mean and needn't be a level. Weight in a distant band can pull a mark far out, and the centre too.", "Densities of states are of both spins, and are converged to about 5%, except beside narrow peaks and in dips. Those at the Fermi level are averaged over about 0.1 eV, so beside a steep edge they take in its tail."], "caution": "Some of these results are doubtful; see the notes after them.", "values": {"filled_shells": {"Ag 4d": {"electrons_per_atom": 9.8, "centre_eV": -5.33, "lower_mark_eV": -6.3, "upper_mark_eV": -4.1}, "Ga 4s": {"electrons_per_atom": 1.5, "centre_eV": -6.55, "lower_mark_eV": -8.8, "upper_mark_eV": -1.5}, "Ga 4p": {"electrons_per_atom": 3.1, "centre_eV": -3.12, "lower_mark_eV": -6.5, "upper_mark_eV": -0.5}}, "states_at_the_fermi_level_per_eV_per_atom": 0.25, "mean_states_per_eV_per_atom_in_ranges_from_the_fermi_level": {"−1.5 to 0 eV": 0.29, "−0.3 to 0 eV": 0.26, "0 to 0.3 eV": 0.24, "0 to 1.5 eV": 0.22}, "shares_at_the_fermi_level_percent": {"Ga 4p": 37, "Ag 4d": 9, "Ga 4s": 5, "the rest": 49}, "states_at_the_fermi_level_per_eV_per_atom_of_its_element": {"Ag 4d": 0.039, "Ga 4s": 0.073, "Ga 4p": 0.54}}, "structure": {"cell": {"a": 4.347, "c": 21.812}, "sites": [["Mg", "2a", 0, 0, 0], ["Mg", "4e", 0, 0, 0.3328], ["Ag", "2b", 0, 0, 0.5], ["Ag", "4d", 0, 0.5, 0.25], ["Ag", "8g", 0, 0.5, 0.0862], ["Ga", "4e", 0, 0, 0.1684]], "relaxed_in": "r²SCAN", "starting_structure": "a guess, made by putting other elements into another crystal's structure, and relaxing or resizing it with learned potentials"}, "ground_state": {"method": "r²SCAN", "program": "our DFT code", "energy_above_hull_meV_per_atom": 8, "magnetic_order": "none"}, "notes_on_the_results": {"notes": ["Within 1.5 eV of the Fermi level the density of states, per eV and atom and averaged over about 0.1 eV, is highest (0.32) at −0.95 eV. Within 1.5 eV of the Fermi level it is lowest (0.19) at +1.00 eV.", "The rest of the states lies in shells that aren't named, such as most elements' outer s, or in no orbital, as between the atoms. At the Fermi level it is so large that the named shells are a poor description. Most metals' empty p shells aren't projected on, so their neighbours' counts and shares take in part of that weight.", "The remaining notes are on the crystal's structure and ground state.", "Learned potentials relaxed some other structures of this formula and put them higher, and DFT didn't calculate them, so one may still be lower."]}, "run_times": {"this_property": ["Our DFT code, r²SCAN single point with density of states (12 atoms, 8×8×8 k-mesh, 16×16×16 k-mesh for the density of states): 61 s on 16 vCPUs (Intel Xeon)."]}}